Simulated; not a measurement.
{"formula": "Mn12P5", "space_group": "I4/m", "property": "orbital make-up of the electronic states", "method": {"name": "r²SCAN, with Löwdin's projections of the states", "program": "our DFT code", "known_error": "In our tests on 61 crystals, our DFT code and VASP agreed within 0.05 eV on a centre and 1 point on a share nine times in ten, but another choice of orbitals often changes a share by 10 to 60% of itself, and typically moves a centre by 0.1 eV, or by 0.3 for an early metal's d and 0.7 for a metal's p."}, "notes": ["Our DFT code projects the states on free atoms' orbitals, made orthogonal by Löwdin's method, and our own script averages over energy, so counts and shares are approximate.", "A shell's centre is the mean energy of the middle 80% of its filled states, over all its element's atoms, and its marks are the means around their 10% and 90% points. Its count includes its share of the bonds, so a formally empty shell has one too.", "Energies are from the Fermi level, and states are counted down to −12 eV, or −17 for P 3p. A shell may have gaps between its marks, so its centre is a mean and needn't be a level. Weight in a distant band can pull a mark far out, and the centre too.", "Densities of states are of both spins, and are converged to about 5%, except beside narrow peaks and in dips. Those at the Fermi level are averaged over about 0.1 eV, so beside a steep edge they take in its tail.", "The rest of the states lies in shells that aren't named, such as most elements' outer s, or in no orbital, as between the atoms. Most metals' empty p shells aren't projected on, so their neighbours' counts and shares take in part of that weight.", "The remaining notes are on the crystal's structure and ground state.", "r²SCAN can give a metal moments that are too large, or that the real one lacks, and can choose the wrong order.", "r²SCAN's large moments on Mn made several metals' volumes over 5% too large in our tests."], "structure": {"cell": {"a": 8.997, "c": 5.168}, "sites": [["Mn", "8h", 0.0636, 0.3601, 0], ["Mn", "16i", 0.1166, 0.8172, 0.2462], ["P", "2a", 0, 0, 0], ["P", "8h", 0.198, 0.5871, 0]], "relaxed_in": "r²SCAN", "starting_structure": "a guess, made by putting other elements into another crystal's structure, and relaxing or resizing it with learned potentials"}, "values": {"filled_shells": {"Mn 3d": {"electrons_per_atom": 5.8, "centre_eV": -2.62, "lower_mark_eV": -5.1, "upper_mark_eV": -0.8}, "P 3p": {"electrons_per_atom": 4.0, "centre_eV": -5.4, "lower_mark_eV": -7.3, "upper_mark_eV": -2.1}}, "states_at_the_fermi_level_per_eV_per_atom": 0.39, "mean_states_per_eV_per_atom_in_ranges_from_the_fermi_level": {"−1.5 to 0 eV": 0.72, "−0.3 to 0 eV": 0.53, "0 to 0.3 eV": 0.34, "0 to 1.5 eV": 0.77}, "shares_at_the_fermi_level_percent": {"Mn 3d": 83, "P 3p": 8, "the rest": 10}, "states_at_the_fermi_level_per_eV_per_atom_of_its_element": {"Mn 3d": 0.46, "P 3p": 0.1}}, "ground_state": {"method": "r²SCAN", "program": "our DFT code", "energy_above_hull_meV_per_atom": 56, "magnetic_order": "ferrimagnetic"}, "notes_on_the_results": {"notes": ["Within 1.5 eV of the Fermi level the density of states, per eV and atom and averaged over about 0.1 eV, is highest (1.19) at +1.30 eV. Within 1.5 eV of the Fermi level it is lowest (0.34) at +0.15 eV."]}, "run_times": {"this_property": ["Our DFT code, r²SCAN single point with density of states (17 atoms, 8×8×8 k-mesh, 15×15×15 k-mesh for the density of states, spin-polarised): 1.7 min on 16 vCPUs (AMD EPYC)."]}}